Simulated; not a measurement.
{"film": "amorphous In–Sn–Zn oxide (In:Sn:Zn = 3:1:2)", "defect": "an oxygen vacancy", "series": "Oxygen vacancies in amorphous In–Sn–Zn oxide (In:Sn:Zn = 3:1:2), from site to site", "method": "Plane-wave PAW DFT in our DFT code, at the one k-point (¼, ¼, ¼) and at the film's own fixed lattice. r²SCAN found the structures, with the middle of a smooth cutoff at 330 eV in the searches and then at 540 eV. HSE06, DD-PBE0 and HISS are single points at those structures, at 510 eV. DD-PBE0 has 1/ε∞ = 0.251 of exact exchange, by the film's calculated ε∞, and HISS is a double range-separated hybrid. An even number of electrons was relaxed without spin, and then tested for a lower magnetic state in r²SCAN, but in the hybrids only at saddles with a narrow gap. \"HSE06, relaxed\" is no single point, but has each structure converged again in HSE06. At each charge DFT relaxed starting structures about the site, and for a full shell that stayed there a learned potential proposed more. The lowest form at the site was taken, which needn't be the lowest in the cell. Where hops were searched, it then settled, step by step, into any lower minimum that it reaches with its electrons kept, either over less than 0.2 eV or, if that minimum is no hop away, by a way no higher than its lowest hop. Values are for the settled form unless they say otherwise. A vacancy lies at that O site of the perfect film which is left over when all O are matched to those by the least movement, so it can move while trapped electrons stay on some of the same metals. An ionised one often settles at another site, and its main level then includes that move. Annealing, which wasn't done, would let an ionised one find lower sites and the glass close up further about it, and so raise its levels. Where no other start held two electrons, some moved metals or an O by 1 to 3 Å to make room for them, and how fast such a form arises is unknown. A hop moves an O or H by over 1.5 Å to another site, or changes what an H is bonded to. It keeps any trapped electrons at every minimum and saddle on its way, and in r²SCAN has a barrier back of at least 0.15 eV. Its barrier is r²SCAN's highest saddle over the start, with no zero-point energy or correction for images. Where it has several, those within 0.1 eV of that one were tested too, and some lower ones, as where its prefactor is large. Its rate adds the waiting time over any of them that lengthens the wait by a quarter or more in some method. An untested one may still be the slowest. A rate is along that one way, and counts no time in any minimum but the start. A hop's end may fall further. A single hop may be undone, so these aren't the activation energies of diffusion. Climbing-image nudged elastic bands (NEBs) ran towards the likeliest neighbouring minima. A saddle was sought at each hump, and any that converged was relaxed down both sides, until saddles, or NEBs with no hump, joined the two ends, or a few rounds had run. The lowest hops found are given, with each sort of end in turn. Rates are from harmonic transition-state theory with quantum modes and no thermal expansion, times Skodje and Truhlar's tunnelling factor for a parabolic barrier. A prefactor is one saddle's rate divided by exp(−barrier/kT), so it includes the zero-point energy, which the barrier leaves out. Every method's rate has r²SCAN's prefactor, in which any other mode within 15 cm⁻¹ of zero counts as 15. The modes are the whole cell's, at the lower cutoff. Structures and charges are r²SCAN's. A metal counts as bonded to O and to H within 2.65 and 2.45 Å for In, 2.6 and 2.35 Å for Sn and 2.5 and 2.25 Å for Zn. A bond to O is broken or made if it passes that by 0.15 Å on both sides. Coordinates are in Å from the O, the vacant site, the H or the middle of two H.", "film's_making": "The film is modelled by 6 cubic and periodic cells of 145 atoms, with no surface and no hydrogen of their own. They're fully oxidised (In at +3, Sn at +4, Zn at +2), so no cation dopes them, and they have no carriers. A learned potential cooled each from a melt, at 30 K/ps from 1,900 to 700 K, at no pressure. Its cations began mixed at random, and cells so small can't show whether they would separate. r²SCAN relaxed the cells to zero pressure, though a cube keeps a shear stress, mostly of 1 to 2 GPa, and aged them: it put a vacancy (neutral, and +2) or a proton at each O, or a hydride beside each metal atom, relaxed, undid that and relaxed again, and kept forms that were over 0.04 eV lower with no O–O or metal–metal bond. A wider search can still find lower ones. A sputtered or ALD film isn't made so, and its structure may differ.", "known_errors": "A random sample of defects was repeated, across some tens of amorphous oxides of In or Sn with various other cations. At the same structures, 55 r²SCAN barriers differed in VASP by 0.04 eV (root mean square; 5% of their mean). Against the RPA at the same structures, 227 barriers differed by 14% of their mean in r²SCAN, 8% in HSE06, 7% in DD-PBE0 and 18% in HISS (root mean squares). On average r²SCAN's were 7% lower, and HISS's 7% higher. The following tests are of the same methods in amorphous In–Ga–Zn oxides, and not in this film. At 34 sites r²SCAN's search was repeated with twice the effort and another seed. Of their 50 lowest barriers, 37 stayed within 0.05 eV. The rest moved by a median of 24%, and three several-fold, mostly as the defect began in another form. At the full cutoff and with opposite finite differences, 12 hops' r²SCAN prefactors moved by 0.08 of a decade (root mean square; 20%), but the harmonic approximation itself wasn't tested. Converged again in cells eight times as large, in r²SCAN at the lower cutoff, 61 barriers moved by 0.10 eV (root mean square; 12% of their mean), and most where the defect rearranges the film widely. Nine more had saddles whose filled level lay over r²SCAN's conduction edge or within 0.3 eV of it, and at least four of those ionised. Even with their electrons kept at the defect, the nine fell by 25% on average (17% in HSE06 at those structures), and two by over 75%. ", "lab_check": "Nothing that this method gives for defects in this film has been checked against measurements. Against six measured amorphous oxides with Sn or Mg, HSE06's gaps were on average 31% too narrow, and HISS's and DD-PBE0's 12 and 15% off (root mean squares). What follows is of the same method in oxides of In, Ga and Zn alone. We found no measured barrier or rate that is known to be this defect's, so these values are unchecked. Models of films' anneals and transistors' drift that were built on like calculations have missed their tests against measurements.", "cell": {"atoms": "In30 Sn10 Zn20 O85", "side_Å": 12.28, "film's_density_g/cm³": 6.55}, "site": "cell 3, site 88 (In4), an O that was chosen at random, apart from its cell's others", "charges": [{"charge": "+2", "start": {"vacant_O_site_in_the_perfect_film,_which_isn't_the_chosen_one": {"its_metals_(and_how_many_O_each_has)": "Sn at 2.05 Å (5 O), In at 2.23 Å (5 O), In at 2.26 Å (6 O), In at 2.53 Å (6 O)", "Bader_charge_e": -1.3, "electron's_potential_energy_over_the_mean_at_O_eV": -0.36}}, "search": "20 relaxations at neighbouring places, 77 NEBs and 73 saddles", "hops": [{"hop": "the vacancy moves", "saddles_on_the_way": 3, "at_the_highest": "a rearrangement on the way", "film's_change": {"furthest_move": "O by 2.15 Å", "move_over_0.5_Å": "7 O, 1 Zn and 1 In", "bonds_broken": "4 In–O, 1 Sn–O and 3 Zn–O", "bonds_made": "5 In–O, 1 Sn–O and 1 Zn–O"}, "saddle": {"its_unstable_mode_moves_most": "Zn", "moving_O's_metals": "In at 2.11 Å (5 O), Sn at 2.13 Å (6 O), In at 2.26 Å (6 O)", "atoms_within_3.5_Å_of_the_moving_O_xyz": "O 0.00 0.00 0.00; In 1.86 0.99 -0.02; Sn -0.87 -1.82 0.70; In -0.36 -0.12 -2.23; Zn -0.24 0.69 2.50; O 1.86 -0.01 -1.94; O -1.16 -2.04 -1.47; O -0.50 -1.14 2.54; O -2.63 -1.00 0.69; O 1.59 1.22 2.15; O -2.34 0.56 -1.79; Zn -2.67 1.84 -0.25; O 3.16 -0.60 0.65", "imaginary_wavenumber_cm⁻¹": 38}, "end": {"metals_about_the_emptied_site": "In2Zn2"}, "end_over_the_start_eV": {"r²SCAN": 0.32, "HSE06": 0.26, "DD-PBE0": 0.25, "HISS": 0.03, "HSE06, relaxed": 0.24}, "barrier_eV": {"r²SCAN": 0.58, "HSE06": 0.49, "DD-PBE0": 0.49, "HISS": 0.33, "HSE06, relaxed": 0.51}, "barrier's_range_across_methods": {"eV": 0.25, "percent_of_their_mean": 52}, "zero-point_change_eV": 0.07, "other_saddles_that_slow_it": [{"over_r²SCAN's_highest_eV": {"r²SCAN": -0.01, "HSE06": -0.01, "DD-PBE0": -0.01, "HISS": -0.06}, "imaginary_wavenumber_cm⁻¹": 72, "zero-point_change_eV": 0.07, "prefactor_THz": {"100 °C": 0.48, "250 °C": 0.7, "400 °C": 0.82}}], "rates": {"100 °C": {"prefactor_THz": 0.14, "log10_of_the_rate_per_second": {"r²SCAN": 3.2, "HSE06": 4.4, "DD-PBE0": 4.5, "HISS": 6.7, "HSE06, relaxed": 4.2}, "range_in_decades": 3.4}, "250 °C": {"prefactor_THz": 0.2, "log10_of_the_rate_per_second": {"r²SCAN": 5.6, "HSE06": 6.5, "DD-PBE0": 6.5, "HISS": 8.1, "HSE06, relaxed": 6.3}, "range_in_decades": 2.5}, "400 °C": {"prefactor_THz": 0.24, "log10_of_the_rate_per_second": {"r²SCAN": 6.9, "HSE06": 7.6, "DD-PBE0": 7.6, "HISS": 8.9, "HSE06, relaxed": 7.5}, "range_in_decades": 1.9}}, "notes": ["Its rates count the other saddle given too, while the barrier and the prefactor beside them are those of r²SCAN's highest alone. A height over it is from single points at both saddles, as the search left them, with spin tested only at a narrow gap. Relaxed HSE06 takes HSE06's."]}, {"hop": "the vacancy moves", "saddles_on_the_way": 2, "at_the_highest": "a rearrangement on the way", "film's_change": {"furthest_move": "O by 2.41 Å", "move_over_0.5_Å": "4 O", "bonds_broken": "2 In–O, 1 Sn–O and 4 Zn–O", "bonds_made": "3 In–O and 1 Sn–O"}, "saddle": {"its_unstable_mode_moves_most": "O", "moving_O's_metals": "Sn at 2.10 Å (6 O), In at 2.23 Å (5 O), Zn at 2.37 Å (4 O), In at 2.53 Å (6 O)", "atoms_within_3.5_Å_of_the_moving_O_xyz": "O 0.00 0.00 0.00; Sn -1.13 -1.61 0.73; In -0.59 0.09 -2.15; Zn -0.42 0.97 2.12; In 1.78 1.78 -0.26; O 1.62 0.35 -1.99; O -0.71 -0.80 2.53; O -1.48 -1.79 -1.49; In 2.33 -1.41 -0.88; O 0.95 2.20 1.61; O 2.92 0.14 0.61; O -2.85 -0.69 0.70; O -2.53 0.88 -1.79; O -0.05 -3.27 0.43; Zn 2.47 -0.38 2.36", "imaginary_wavenumber_cm⁻¹": 82}, "end": {"metals_about_the_emptied_site": "InZn3"}, "end_over_the_start_eV": {"r²SCAN": 0.02, "HSE06": -0.03, "DD-PBE0": -0.04, "HISS": -0.21, "HSE06, relaxed": -0.04}, "barrier_eV": {"r²SCAN": 0.71, "HSE06": 0.7, "DD-PBE0": 0.7, "HISS": 0.64, "HSE06, relaxed": 0.69}, "barrier's_range_across_methods": {"eV": 0.08, "percent_of_their_mean": 11}, "zero-point_change_eV": 0.02, "rates": {"100 °C": {"prefactor_THz": 6.3, "log10_of_the_rate_per_second": {"r²SCAN": 3.2, "HSE06": 3.3, "DD-PBE0": 3.4, "HISS": 4.2, "HSE06, relaxed": 3.4}, "range_in_decades": 1.0}, "250 °C": {"prefactor_THz": 7.3, "log10_of_the_rate_per_second": {"r²SCAN": 6.0, "HSE06": 6.1, "DD-PBE0": 6.1, "HISS": 6.7, "HSE06, relaxed": 6.2}, "range_in_decades": 0.7}, "400 °C": {"prefactor_THz": 7.8, "log10_of_the_rate_per_second": {"r²SCAN": 7.6, "HSE06": 7.6, "DD-PBE0": 7.7, "HISS": 8.1, "HSE06, relaxed": 7.7}, "range_in_decades": 0.6}}}, {"hop": "the vacancy moves", "saddles_on_the_way": 4, "film's_change": {"furthest_move": "O by 2.80 Å", "move_over_0.5_Å": "13 O and 3 In", "bonds_broken": "9 In–O, 4 Sn–O and 2 Zn–O", "bonds_made": "10 In–O, 2 Sn–O and 1 Zn–O"}, "saddle": {"its_unstable_mode_moves_most": "O", "moving_O's_metals": "Sn at 1.93 Å (4 O), Sn at 2.00 Å (5 O), Sn at 2.41 Å (6 O)", "atoms_within_3.5_Å_of_the_moving_O_xyz": "O 0.00 0.00 0.00; Sn 0.67 1.81 -0.06; Sn 0.74 -1.64 0.88; Sn -2.32 -0.63 0.00; O -0.94 -2.25 -0.32; O 0.95 -0.47 2.55; O -2.23 0.27 -1.76; O -1.00 2.68 -0.51; O -2.51 0.94 1.36; O 2.67 -1.58 0.53; O -0.06 -1.59 -2.81; O 0.91 2.72 1.63; O -2.21 -1.67 1.78; O 1.97 2.32 -1.40; In -1.19 -0.09 3.13", "imaginary_wavenumber_cm⁻¹": 50}, "end": {"metals_about_the_emptied_site": "In2SnZn"}, "end_over_the_start_eV": {"r²SCAN": -1.71, "HSE06": -1.98, "DD-PBE0": -1.99, "HISS": -2.48, "HSE06, relaxed": -1.99}, "barrier_eV": {"r²SCAN": 0.76, "HSE06": 0.58, "DD-PBE0": 0.57, "HISS": 0.31}, "barrier's_range_across_methods": {"eV": 0.45, "percent_of_their_mean": 82}, "zero-point_change_eV": 0.08, "other_saddles_that_slow_it": [{"over_r²SCAN's_highest_eV": {"r²SCAN": -0.11, "HSE06": 0.0, "DD-PBE0": 0.0, "HISS": 0.14}, "imaginary_wavenumber_cm⁻¹": 112, "zero-point_change_eV": 0.04, "prefactor_THz": {"100 °C": 0.94, "250 °C": 1.2, "400 °C": 1.4}}, {"over_r²SCAN's_highest_eV": {"r²SCAN": -0.14, "HSE06": 0.03, "DD-PBE0": 0.04, "HISS": 0.28}, "imaginary_wavenumber_cm⁻¹": 128, "zero-point_change_eV": 0.02, "prefactor_THz": {"100 °C": 0.94, "250 °C": 1.1, "400 °C": 1.2}}], "rates": {"100 °C": {"prefactor_THz": 0.65, "log10_of_the_rate_per_second": {"r²SCAN": 1.5, "HSE06": 3.4, "DD-PBE0": 3.5, "HISS": 4.0}, "range_in_decades": 2.5}, "250 °C": {"prefactor_THz": 1.0, "log10_of_the_rate_per_second": {"r²SCAN": 4.6, "HSE06": 5.9, "DD-PBE0": 5.9, "HISS": 6.4}, "range_in_decades": 1.7}, "400 °C": {"prefactor_THz": 1.2, "log10_of_the_rate_per_second": {"r²SCAN": 6.3, "HSE06": 7.2, "DD-PBE0": 7.2, "HISS": 7.6}, "range_in_decades": 1.3}}, "notes": ["At the saddle, a run in relaxed HSE06 failed.", "Its rates count the other saddles given too, while the barrier and the prefactor beside them are those of r²SCAN's highest alone. A height over it is from single points at both saddles, as the search left them, with spin tested only at a narrow gap."]}]}], "note_on_the_runs": "A run of rough relaxations has up to four, with the time of all and the steps of the longest.", "run_times": ["rough r²SCAN relaxations of a search, in our DFT code, 7 runs (144 atoms): 96 to 1,885 s each on 4 vCPUs (AMD EPYC, Intel Xeon).", "rough r²SCAN bands, with their saddles and descents, in our DFT code, 77 runs (144 atoms): 141 to 4,381 s each on 4 vCPUs (AMD EPYC, Intel Xeon).", "r²SCAN saddle search and single point, in our DFT code, 3 runs (144 atoms): 180 to 736 s each on 8 vCPUs (AMD EPYC, Intel Xeon).", "single points in HSE06, DD-PBE0, HISS, with the search for lower states, in our DFT code, 6 runs (144 atoms): 36 to 63 s each on one H100.", "HSE06 saddle search and single point, in our DFT code, 2 runs (144 atoms): 32 to 41 s each on one H100.", "r²SCAN relaxation and single point, in our DFT code, 3 runs (144 atoms): 178 to 248 s each on 8 vCPUs (AMD EPYC, Intel Xeon).", "HSE06 relaxation and single point, in our DFT code, 3 runs (144 atoms): 21 to 28 s each on one H100.", "the whole cell's rough r²SCAN force constants, by finite differences, in our DFT code, 7 runs (144 atoms): 121 to 173 s each on one H100.", "single points in r²SCAN, HSE06, DD-PBE0, HISS, with the search for lower states, in our DFT code, 5 runs (144 atoms): 38 to 48 s each on one H100."]}